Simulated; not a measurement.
{"formula": "Li2HP3O9", "space_group": "P1", "property": "Bader charges", "method": {"name": "r²SCAN, with Bader's analysis of the density", "program": "our DFT code", "known_error": "In our tests on over 100 crystals, our DFT code's and VASP's mean charges of an element differed by 0.01 e in the median, and by about 0.3 e at most, in perchlorates, where our DFT code's match a calculation with all the electrons."}, "notes": ["Sites are numbered by element in the order of the structure's list, and are given only where an element's atoms differ by 0.05 e or more.", "A Bader charge is not an oxidation state: in a salt it's usually smaller, and in an alloy it also counts how the atoms share the space.", "Our own script averages the atoms' charges, and gives any maximum of the density on a bond between two like atoms of a non-metal or metalloid to those atoms.", "The remaining notes are on the crystal's structure and ground state.", "The gap in r²SCAN is typically 20 to 30% too narrow, by our tests."], "values": {"mean_charges_e": {"Li": 0.92, "H": 0.68, "P": 3.87, "O": -1.57}, "charges_of_unlike_sites_e": {"O1": -1.58, "O2": -1.61, "O3": -1.54, "O4": -1.61, "O5": -1.57, "O6": -1.57, "O7": -1.58, "O8": -1.6, "O9": -1.53, "O10": -1.49, "O11": -1.6, "O12": -1.57, "O13": -1.57, "O14": -1.57, "O15": -1.6, "O16": -1.5, "O17": -1.58, "O18": -1.6}, "mean_basin_volumes_Å3": {"Li": 3.3, "H": 1.1, "P": 2.8, "O": 15.3}}, "structure": {"cell": {"a": 6.658, "b": 6.495, "c": 7.367, "alpha": 93.13, "beta": 104.16, "gamma": 90.49}, "sites": [["Li", "1a", 0, 0, 0], ["Li", "1a", 0.1877, 0.259, 0.7112], ["Li", "1a", 0.4858, 0.988, 0.0158], ["Li", "1a", 0.695, 0.249, 0.7036], ["H", "1a", 0.4533, 0.5653, 0.6768], ["H", "1a", 0.7831, 0.683, 0.0428], ["P", "1a", 0.0436, 0.4699, 0.0821], ["P", "1a", 0.1314, 0.7747, 0.6394], ["P", "1a", 0.3437, 0.9957, 0.4017], ["P", "1a", 0.4864, 0.4714, 0.0824], ["P", "1a", 0.6879, 0.7801, 0.6283], ["P", "1a", 0.8224, 0.2521, 0.3149], ["O", "1a", 0.1752, 0.9437, 0.7892], ["O", "1a", 0.1693, 0.848, 0.447], ["O", "1a", 0.2347, 0.5733, 0.6807], ["O", "1a", 0.28, 0.5269, 0.1473], ["O", "1a", 0.2868, 0.022, 0.1968], ["O", "1a", 0.3889, 0.1739, 0.541], ["O", "1a", 0.4535, 0.298, 0.9376], ["O", "1a", 0.5411, 0.8439, 0.4384], ["O", "1a", 0.5723, 0.6744, 0.0448], ["O", "1a", 0.6075, 0.5681, 0.6694], ["O", "1a", 0.6244, 0.399, 0.2769], ["O", "1a", 0.7154, 0.9461, 0.7784], ["O", "1a", 0.7867, 0.0739, 0.1755], ["O", "1a", 0.882, 0.2259, 0.5198], ["O", "1a", 0.8893, 0.7208, 0.5664], ["O", "1a", 0.9422, 0.68, 0.0404], ["O", "1a", 0.987, 0.3083, 0.9274], ["O", "1a", 0.998, 0.4046, 0.2712]], "relaxed_in": "r²SCAN", "starting_structure": "a guess, made by putting other elements into another crystal's structure, and relaxing or resizing it with learned potentials"}, "ground_state": {"method": "r²SCAN", "program": "our DFT code", "energy_above_hull_meV_per_atom": 5, "magnetic_order": "none"}, "run_times": {"this_property": ["Our DFT code, r²SCAN single point with Bader charges (30 atoms, 144 k-points): 33 s on 16 vCPUs (Intel Xeon)."]}}